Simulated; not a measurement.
{"material": "P-3m1 BaMg₂Sb₂(0001) on R-3m YOF(0001)", "family": "junctions of semiconductors and insulators", "design": {"substrate": "YOF", "film": "BaMg2Sb2", "fit": 1}, "method": "One abrupt interface between two stoichiometric slabs in vacuum, at 0 K, with the film strained to the substrate. Indices are on the axes of each space group's standard setting. Each crystal was relaxed beforehand in r²SCAN+rVV10 in VASP. The learned potential PET-MAD ranked its faces and endings, and with D3 chose the arrangement, and but for magnetic metals and some other magnets set the film's thinning and inner displacements and each slab's far face, which DFT holds as they are. r²SCAN+rVV10 in our DFT code (PAW, 480 eV, dipole correction) relaxed up to 6 Å on each side of the interface, and the same atoms of each slab alone, for up to three pairs of endings. The values are those of the pair with the highest work of separation less the cost of its two cuts, which is the potential's less what the bare slabs gain in DFT. Band edges are those of the unstrained bulk crystals in HSE06, plus any spin–orbit shift from r²SCAN in VASP, lined up by the atoms' potentials in each slab's middle, and followed to the interface along any field there.", "check_against_measurements": {"summary": "The valence offsets were compared with published measurements on 103 pairs, whatever face was measured, and the conduction offsets on 40, many of them derived from measured gaps. They were 0.91 and 0.93 eV off (root mean square). Half of the valence offsets were within 0.38 eV, but 19 missed by over 1 eV, and the worst by 3.9 eV. Sorted afterwards, those with a face that is said to be made neutral by a partly filled plane, or with a warning of a field, did no better than predicting no change, and those with a gap of over 6 eV were about 1.2 eV off. The work and the dipole are unchecked. About a fifth of the library was added after this comparison: most of its magnets, ordered alloys and semimetals, every crystal of over 24 atoms, and those with Pr, Nd or a noble gas.", "properties": {"valence offset": {"bar": "missed, with a mean error in a change of 0.92 eV, against a bar of 0.35 and 1.76 for predicting no change", "least_change_taken_as_resolved": "0.95 eV"}, "conduction offset": {"bar": "missed, with a mean error in a change of 0.70 eV, against a bar of 0.35 and 1.42 for predicting no change", "least_change_taken_as_resolved": "0.95 eV"}}}, "known_limit": "Our DFT code often warns that a k-mesh, which is shifted off Γ, lacks the crystal's symmetry. For 107 bulk crystals with that warning, the HSE06 gaps were within 0.1 eV of VASP's. Its effect on the slabs is untested.", "warnings": ["Nothing tests how far the two crystals would react in time, or whether this interface could be grown. Other faces, endings or oxygen contents can give very different values."], "substrate": {"formula": "YOF", "space_group": "R-3m", "lattice_lengths_A": [3.786, 3.786, 18.832], "face": "(0001)", "cells_in_the_ending": 1, "outer_planes_before_relaxing": "F, Y at 1.0 Å, O at 1.6 Å", "on_the_relaxed_bare_face": "each element's outermost atom lies at a depth of 0.0 Å for F, 1.1 Å for Y and 1.6 Å for O", "hse06_gap_eV": 6.66, "r2scan_rvv10_gap_without_spin_orbit_coupling_eV": 5.47, "spin_orbit_coupling_included": true, "bare_ionisation_energy_eV": 7.53, "bare_electron_affinity_eV": 0.87}, "film": {"formula": "BaMg2Sb2", "space_group": "P-3m1", "lattice_lengths_A": [4.776, 4.776, 8.149], "face": "(0001)", "cells_in_the_ending": 1, "outer_planes_before_relaxing": "Mg, Sb at 0.9 Å", "on_the_relaxed_bare_face": "each element's outermost atom lies at a depth of 0.0 Å for Mg, 0.4 Å for Sb and 2.7 Å for Ba", "note": "The lattice lengths are the unstrained crystal's, and the bare levels the strained film's.", "hse06_gap_eV": 1.17, "r2scan_rvv10_gap_without_spin_orbit_coupling_eV": 1.16, "spin_orbit_coupling_included": true, "bare_ionisation_energy_eV": 4.56, "bare_electron_affinity_eV": 3.4}, "fit": "4 cells of BaMg₂Sb₂(0001) on 7 of YOF(0001), with [2-1-10] along [41-50], in 86.9 Å² and 186 atoms; the film is strained by +4.9% and +4.9% in the plane and −3.1% along its normal", "values": {"valence_offset_eV": 4.3, "conduction_offset_eV": -1.2, "work_of_separation_J_per_m2": 0.47, "shortest_distance_across_A": 1.99, "interface_dipole_eV": 1.33, "alignment": "straddling (type I), with the lower conduction edge in BaMg₂Sb₂ and the higher valence edge in BaMg₂Sb₂"}, "standard_errors": {}, "definitions": {"valence_offset_eV": "The film's valence edge less the substrate's.", "conduction_offset_eV": "The film's conduction edge less the substrate's.", "work_of_separation_J_per_m2": "The energy to part the interface into two relaxed slabs, with the film still strained.", "shortest_distance_across_A": "The shortest distance between an atom of the substrate and one of the film.", "interface_dipole_eV": "How far joining raises the film's levels against the substrate's, from where a common vacuum level puts them."}, "search": ["the learned potential PET-MAD, with D3's dispersion, relaxed 32 placings, and has a work of separation of 0.68 J/m² for this one", "YOF ends, before relaxing and in one cell of its face, in F, Y at 1.0 Å, O at 1.6 Å", "BaMg₂Sb₂ ends, before relaxing and in one cell of its face, in Mg, Sb at 0.9 Å"], "other_endings": [], "bonding": "shortest distance across 1.99 Å (Mg–F, the film's atom first); contacts within 1.17 times their covalent radii and 0.7 Å of both atoms' shortest: Mg–F 4.6 per nm² at 1.99–2.05 Å, Sb–Y 1.2 per nm² at 3.76 Å", "structure": {"cell_A": [[-1.893, 9.836, 0.0], [-7.572, -6.558, 0.0], [0.0, 0.0, 56.0]], "symbols": "F Y O O Y F F Y O O Y F F Y O O Y F F Y O O Y F F Y O O Y F F Y O O Y F F Y O O Y F F Y O O Y F F Y O O Y F F Y O O Y F F Y O O Y F F Y O O Y F F Y O O Y F F Y O O Y F F Y O O Y F F Y O O Y F F Y O O Y F F Y O O Y F F Y O O Y F F Y O O Y F F Y O O Y F Mg Sb Ba Sb Mg Mg Sb Ba Sb Mg Mg Sb Ba Sb Mg Mg Sb Ba Sb Mg Mg Sb Ba Sb Mg Mg Sb Ba Sb Mg Mg Sb Ba Sb Mg Mg Sb Ba Sb Mg Mg Sb Ba Sb Mg Mg Sb Ba Sb Mg Mg Sb Ba Sb Mg Mg Sb Ba Sb Mg", "substrate_atoms": 126, "positions_from_the_learned_potential_A": [[-3.78, -2.18, 7.47], [-5.68, -1.09, 8.54], [-5.68, -3.28, 9.11], [-5.68, -1.09, 10.79], [-7.57, 0.0, 11.35], [-3.79, -2.19, 12.41], [-3.79, -0.0, 13.77], [-3.79, -2.19, 14.82], [-5.68, -1.09, 15.37], [-3.79, -2.19, 17.09], [-5.68, -1.09, 17.65], [-5.68, -3.28, 18.69], [-5.68, -1.1, 20.09], [-7.57, 0.01, 21.04], [-3.8, -2.17, 21.7], [-3.84, -0.02, 23.59], [-3.76, -2.28, 23.94], [-6.38, -0.65, 25.4], [-5.68, 1.1, 7.47], [-7.57, 2.19, 8.54], [-7.57, 0.0, 9.11], [-7.57, 2.19, 10.79], [-0.0, 0.0, 11.35], [-5.68, 1.09, 12.41], [-5.68, 3.28, 13.77], [-5.68, 1.09, 14.82], [-7.57, 2.19, 15.37], [-5.68, 1.09, 17.09], [-7.57, 2.19, 17.65], [-7.57, 0.0, 18.69], [-7.56, 2.2, 20.1], [-0.03, 0.02, 21.12], [-5.65, 1.09, 21.67], [-5.61, 3.25, 23.37], [-5.76, 1.12, 23.93], [-7.64, 2.17, 24.87], [-1.89, 1.1, 7.47], [-3.79, 2.19, 8.54], [-3.78, 0.0, 9.11], [-3.79, 2.19, 10.79], [-5.68, 3.28, 11.35], [-1.89, 1.09, 12.41], [-1.89, 3.28, 13.77], [-1.89, 1.09, 14.82], [-3.79, 2.19, 15.37], [-1.89, 1.09, 17.09], [-3.79, 2.19, 17.65], [-3.79, 0.0, 18.69], [-3.78, 2.19, 20.09], [-5.65, 3.27, 21.09], [-1.95, 1.06, 21.73], [-1.8, 3.19, 23.45], [-1.92, 1.06, 24.01], [-3.63, 2.46, 25.31], [-3.78, 4.38, 7.47], [-5.68, 5.46, 8.54], [-5.68, 3.28, 9.11], [-5.68, 5.47, 10.79], [-5.68, -3.28, 11.35], [-3.79, 4.37, 12.41], [-3.79, 6.56, 13.77], [-3.79, 4.37, 14.82], [-5.68, 5.46, 15.37], [-3.79, 4.37, 17.09], [-5.68, 5.46, 17.65], [-5.68, 3.28, 18.69], [-5.67, 5.46, 20.11], [-5.68, -3.27, 21.11], [-3.74, 4.36, 21.69], [-3.79, 6.58, 23.33], [-3.75, 4.41, 23.9], [-5.63, 5.42, 24.92], [-7.57, 4.38, 7.47], [-7.57, -4.37, 8.54], [-9.46, 3.28, 9.11], [-7.57, -4.37, 10.79], [-1.89, 3.28, 11.35], [-7.57, 4.37, 12.41], [-5.68, -3.28, 13.77], [-7.57, 4.37, 14.82], [-7.57, -4.37, 15.37], [-7.57, 4.37, 17.09], [-7.57, -4.37, 17.65], [-9.47, 3.28, 18.69], [-7.58, -4.39, 20.11], [-1.88, 3.25, 21.11], [-7.57, 4.37, 21.7], [-5.7, -3.22, 23.43], [-7.5, 4.34, 23.9], [-7.01, -4.59, 25.44], [-7.57, -2.18, 7.47], [-1.89, 5.46, 8.54], [-1.89, 3.28, 9.11], [-1.89, 5.47, 10.79], [-3.79, 6.56, 11.35], [-7.57, -2.19, 12.41], [-7.57, -0.0, 13.77], [-7.57, -2.19, 14.82], [-1.89, 5.46, 15.37], [-7.57, -2.19, 17.09], [-1.89, 5.46, 17.65], [-1.89, 3.28, 18.69], [-1.9, 5.47, 20.09], [-3.78, 6.57, 21.07], [-7.58, -2.19, 21.66], [-7.57, 0.02, 23.26], [-7.59, -2.11, 23.88], [-1.86, 5.48, 24.79], [-1.89, 7.65, 7.47], [-1.89, -1.09, 8.54], [-3.78, 6.56, 9.11], [-1.89, -1.09, 10.79], [-3.79, 0.0, 11.35], [-1.89, 7.65, 12.41], [-1.89, 9.84, 13.77], [-1.89, 7.65, 14.82], [-1.89, -1.09, 15.37], [-1.89, 7.65, 17.09], [-1.89, -1.09, 17.65], [-3.79, 6.56, 18.69], [-1.91, -1.08, 20.09], [-3.8, -0.01, 21.11], [-1.9, 7.68, 21.65], [-0.07, 0.03, 23.44], [-1.87, 7.64, 23.87], [-1.96, -1.38, 25.28], [-2.35, 5.81, 48.53], [-2.35, -1.84, 48.1], [-5.19, 5.26, 45.88], [-2.35, 5.81, 43.79], [-2.35, -1.84, 42.97], [-2.35, 5.81, 40.93], [-2.35, -1.84, 40.1], [-5.19, 5.26, 38.0], [-2.35, 5.81, 35.89], [-2.35, -1.84, 35.07], [-2.35, 5.81, 33.03], [-2.35, -1.84, 32.2], [-5.17, 5.24, 29.99], [-2.33, 5.77, 27.94], [-2.21, -1.78, 27.25], [-1.41, 0.89, 48.53], [-3.3, 3.07, 48.1], [-4.24, 0.34, 45.88], [-1.41, 0.89, 43.79], [-3.3, 3.08, 42.97], [-1.4, 0.89, 40.93], [-3.3, 3.08, 40.1], [-4.24, 0.34, 38.0], [-1.41, 0.89, 35.89], [-3.3, 3.08, 35.07], [-1.4, 0.89, 33.03], [-3.3, 3.08, 32.2], [-4.27, 0.33, 30.06], [-1.47, 0.91, 28.06], [-3.42, 2.92, 27.26], [-6.14, 2.53, 48.53], [-6.14, -5.12, 48.1], [-8.97, 1.98, 45.88], [-6.14, 2.53, 43.79], [-6.14, -5.12, 42.97], [-6.14, 2.53, 40.93], [-6.14, -5.12, 40.1], [-8.98, 1.98, 38.0], [-6.14, 2.53, 35.89], [-6.14, -5.12, 35.07], [-6.14, 2.53, 33.03], [-6.14, -5.12, 32.2], [-8.98, 1.97, 30.02], [-6.22, 2.54, 27.95], [-6.35, -4.94, 27.29], [-5.19, -2.39, 48.53], [-7.08, -0.2, 48.1], [-8.03, -2.93, 45.88], [-5.19, -2.39, 43.79], [-7.08, -0.2, 42.97], [-5.19, -2.39, 40.93], [-7.08, -0.2, 40.1], [-8.03, -2.94, 38.0], [-5.19, -2.39, 35.89], [-7.08, -0.2, 35.07], [-5.19, -2.39, 33.03], [-7.08, -0.2, 32.2], [-8.04, -2.9, 30.04], [-5.08, -2.4, 27.96], [-6.96, -0.26, 27.27]], "relaxed_positions_A": [[-3.78, -2.18, 7.47], [-5.68, -1.09, 8.54], [-5.68, -3.28, 9.11], [-5.68, -1.09, 10.79], [-7.57, 0.0, 11.35], [-3.79, -2.19, 12.41], [-3.79, 0.0, 13.77], [-3.79, -2.19, 14.82], [-5.68, -1.09, 15.37], [-3.79, -2.19, 17.09], [-5.68, -1.09, 17.65], [-5.68, -3.28, 18.69], [-5.68, -1.1, 20.05], [-7.57, 0.01, 21.06], [-3.79, -2.17, 21.67], [-3.84, -0.03, 23.56], [-3.76, -2.28, 23.95], [-6.42, -0.63, 25.35], [-5.68, 1.1, 7.47], [-7.57, 2.19, 8.54], [-7.57, 0.0, 9.11], [-7.57, 2.19, 10.79], [-0.0, 0.0, 11.35], [-5.68, 1.09, 12.41], [-5.68, 3.28, 13.77], [-5.68, 1.09, 14.82], [-7.57, 2.19, 15.37], [-5.68, 1.09, 17.09], [-7.57, 2.19, 17.65], [-7.57, 0.0, 18.69], [-7.56, 2.2, 20.06], [-0.04, 0.02, 21.13], [-5.65, 1.09, 21.66], [-5.61, 3.25, 23.33], [-5.75, 1.13, 23.95], [-7.65, 2.18, 24.76], [-1.89, 1.1, 7.47], [-3.79, 2.19, 8.54], [-3.78, 0.0, 9.11], [-3.79, 2.19, 10.79], [-5.68, 3.28, 11.35], [-1.89, 1.09, 12.41], [-1.89, 3.28, 13.77], [-1.89, 1.09, 14.82], [-3.79, 2.19, 15.37], [-1.89, 1.09, 17.09], [-3.79, 2.19, 17.65], [-3.79, 0.0, 18.69], [-3.78, 2.19, 20.05], [-5.65, 3.26, 21.09], [-1.96, 1.06, 21.71], [-1.79, 3.16, 23.43], [-1.92, 1.05, 24.08], [-3.67, 2.44, 25.2], [-3.78, 4.38, 7.47], [-5.68, 5.46, 8.54], [-5.68, 3.28, 9.11], [-5.68, 5.47, 10.79], [-5.68, -3.28, 11.35], [-3.79, 4.37, 12.41], [-3.79, 6.56, 13.77], [-3.79, 4.37, 14.82], [-5.68, 5.46, 15.37], [-3.79, 4.37, 17.09], [-5.68, 5.46, 17.65], [-5.68, 3.28, 18.69], [-5.67, 5.46, 20.07], [-5.68, -3.26, 21.11], [-3.73, 4.36, 21.67], [-3.8, 6.58, 23.29], [-3.75, 4.41, 23.9], [-5.64, 5.41, 24.83], [-7.57, 4.38, 7.47], [-7.57, -4.37, 8.54], [-9.46, 3.28, 9.11], [-7.57, -4.37, 10.79], [-1.89, 3.28, 11.35], [-7.57, 4.37, 12.41], [-5.68, -3.28, 13.77], [-7.57, 4.37, 14.82], [-7.57, -4.37, 15.37], [-7.57, 4.37, 17.09], [-7.57, -4.37, 17.65], [-9.47, 3.28, 18.69], [-7.58, -4.39, 20.07], [-1.88, 3.23, 21.13], [-7.57, 4.37, 21.68], [-5.69, -3.21, 23.37], [-7.51, 4.34, 23.89], [-7.02, -4.5, 25.34], [-7.57, -2.18, 7.47], [-1.89, 5.46, 8.54], [-1.89, 3.28, 9.11], [-1.89, 5.47, 10.79], [-3.79, 6.56, 11.35], [-7.57, -2.19, 12.41], [-7.57, 0.0, 13.77], [-7.57, -2.19, 14.82], [-1.89, 5.46, 15.37], [-7.57, -2.19, 17.09], [-1.89, 5.46, 17.65], [-1.89, 3.28, 18.69], [-1.89, 5.47, 20.05], [-3.78, 6.57, 21.08], [-7.59, -2.2, 21.64], [-7.55, 0.01, 23.23], [-7.57, -2.14, 23.9], [-1.86, 5.47, 24.65], [-1.89, 7.65, 7.47], [-1.89, -1.09, 8.54], [-3.78, 6.56, 9.11], [-1.89, -1.09, 10.79], [-3.79, 0.0, 11.35], [-1.89, 7.65, 12.41], [-1.89, 9.84, 13.77], [-1.89, 7.65, 14.82], [-1.89, -1.09, 15.37], [-1.89, 7.65, 17.09], [-1.89, -1.09, 17.65], [-3.79, 6.56, 18.69], [-1.9, -1.09, 20.05], [-3.8, -0.01, 21.14], [-1.9, 7.68, 21.64], [-0.09, 0.04, 23.41], [-1.88, 7.63, 23.88], [-1.93, -1.39, 25.18], [-2.37, 5.83, 48.39], [-2.37, -1.83, 47.96], [-5.2, 5.28, 45.74], [-2.37, 5.82, 43.65], [-2.37, -1.83, 42.83], [-2.37, 5.82, 40.78], [-2.37, -1.83, 39.96], [-5.21, 5.28, 37.86], [-2.37, 5.82, 35.75], [-2.37, -1.83, 34.93], [-2.37, 5.82, 32.89], [-2.37, -1.83, 32.06], [-5.19, 5.26, 29.93], [-2.35, 5.77, 27.77], [-2.21, -1.79, 27.17], [-1.42, 0.91, 48.39], [-3.31, 3.09, 47.96], [-4.26, 0.36, 45.74], [-1.42, 0.91, 43.65], [-3.31, 3.09, 42.83], [-1.42, 0.91, 40.78], [-3.31, 3.09, 39.96], [-4.26, 0.36, 37.86], [-1.42, 0.91, 35.75], [-3.31, 3.09, 34.93], [-1.42, 0.91, 32.89], [-3.31, 3.09, 32.06], [-4.28, 0.36, 29.98], [-1.5, 0.94, 27.81], [-3.46, 2.95, 27.18], [-6.16, 2.55, 48.39], [-6.15, -5.11, 47.96], [-8.99, 2.0, 45.74], [-6.16, 2.55, 43.65], [-6.15, -5.1, 42.83], [-6.15, 2.55, 40.78], [-6.15, -5.1, 39.96], [-8.99, 2.0, 37.86], [-6.16, 2.55, 35.75], [-6.15, -5.1, 34.93], [-6.15, 2.55, 32.89], [-6.15, -5.1, 32.06], [-8.99, 2.0, 29.94], [-6.26, 2.58, 27.75], [-6.35, -4.9, 27.21], [-5.21, -2.37, 48.39], [-7.1, -0.19, 47.96], [-8.04, -2.92, 45.74], [-5.21, -2.37, 43.65], [-7.1, -0.19, 42.83], [-5.21, -2.37, 40.78], [-7.1, -0.19, 39.96], [-8.05, -2.92, 37.86], [-5.21, -2.37, 35.75], [-7.1, -0.19, 34.93], [-5.21, -2.37, 32.89], [-7.1, -0.19, 32.06], [-8.06, -2.89, 29.97], [-5.04, -2.37, 27.77], [-6.98, -0.24, 27.22]], "largest_force_eV_per_A": 0.035}, "run_times": ["structure search with the learned potential PET-MAD and D3 (186 atoms): 251 s on 16 vCPUs (Intel Xeon).", "r²SCAN+rVV10 potentials and edges of a bulk crystal in our DFT code, 2 runs (5 to 6 atoms): 6 to 11 s each on 16 vCPUs (AMD EPYC).", "HSE06 band edges of a bulk crystal in our DFT code, 2 runs (5 to 6 atoms): 8 to 9 s each on 16 vCPUs (AMD EPYC).", "r²SCAN+rVV10 relaxation of a slab in our DFT code, 3 runs (60 to 186 atoms): 30 to 864 s each on 16 vCPUs (AMD EPYC).", "r²SCAN+rVV10 single point of a slab in our DFT code (186 atoms): 274 s on 60 vCPUs (AMD EPYC).", "r²SCAN+rVV10 single point of a slab in our DFT code, 2 runs (60 to 126 atoms): 64 to 230 s each on 16 vCPUs (AMD EPYC, Intel Xeon)."]}